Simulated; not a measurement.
{"material": "I4/mcm CuAl₂(211) on R-3m KDyS₂(10-14)", "family": "metals on semiconductors and insulators", "design": {"substrate": "KDyS2", "film": "CuAl2", "fit": 1}, "method": "One abrupt interface between two stoichiometric slabs in vacuum, at 0 K, with the film strained to the substrate. Indices are on the axes of each space group's standard setting. Each crystal was relaxed beforehand in r²SCAN+rVV10 in VASP. The learned potential PET-MAD ranked its faces and endings, and with D3 chose the arrangement, and but for magnetic metals and some other magnets set the film's thinning and inner displacements and each slab's far face, which DFT holds as they are. r²SCAN+rVV10 in our DFT code (PAW, 480 eV, dipole correction) relaxed up to 6 Å on each side of the interface, and the same atoms of each slab alone, for up to three pairs of endings. The values are those of the pair with the highest work of separation less the cost of its two cuts, which is the potential's less what the bare slabs gain in DFT. Band edges are those of the unstrained bulk crystals in HSE06, plus any spin–orbit shift from r²SCAN in VASP, lined up by the atoms' potentials in each slab's middle, and followed to the interface along any field there.", "check_against_measurements": {"summary": "The barriers were compared with published measurements on 249 pairs, whatever face was measured and with a pair's two barriers related by its measured gap, and were 0.45 eV off for electrons and 0.53 for holes (root mean square), with the largest misses on wide gaps. Their differences between two substrates under one metal beat predicting none, though for electrons only narrowly without the gaps of over 5 eV, but those between two metals on one substrate didn't: they were 0.44 eV off against 0.38, though 70% of those measured at 0.2 eV or more had the right sign. The works were compared with those of 62 pairs, mostly from liquid drops on ceramics or glass and then raised by 28% (the median by which the solid metals' calculated surface energies exceed their liquids' measured surface tensions), and were 0.76 J/m² too high on average, most of all on nitrides, SiC and diamond, and their differences were worse than predicting none (1.04 against 0.54 J/m²). The dipole is unchecked. Where two metals' barriers were calculated to differ by 0.65 eV or more, the measured difference was typically a third of that, so a ranking of metals is the calculation's, and may not hold in real contacts. The 25 electron barriers that were calculated at 0.6 eV or less, with 1.5 eV or more for holes, were 0.5 eV too low on average. About a fifth of the library was added after this comparison: most of its magnets, ordered alloys and semimetals, every crystal of over 24 atoms, and those with Pr, Nd or a noble gas. Eleven electron barriers with those metals, seven of them Cr's, were then 0.77 eV off, or 0.43 without Cr on BN, which was 2.2 eV too low. Three more were stopped unfinished.", "properties": {"electron barrier": {"bar": "missed, with an error in a change of substrate of 0.63 eV, against a bar of 0.40 and 1.31 for predicting no change", "least_change_taken_as_resolved": "0.65 eV"}, "hole barrier": {"bar": "missed, with an error in a change of substrate of 0.80 eV, against a bar of 0.40 and 1.71 for predicting no change", "least_change_taken_as_resolved": "0.8 eV"}}, "failed": {"a barrier's change between two metals on one substrate": "an error of 0.44 eV, against a bar of 0.40 and 0.38 for predicting no change", "work of separation": "an error in a change of 1.04 J/m², against a bar of 0.45 and 0.54 for predicting no change"}}, "known_limit": "Against measurements of liquid metals on crystals with a gap, this method's works of separation did worse than predicting no change. They are those of ideal, clean faces, and can be many times the measured ones, above all on diamond, SiC and nitrides. Where our DFT code holds a lanthanide's 4f shell in the core, it uses pslibrary's PAW files with an added f projector. That projector was set by agreement with VASP, so a repeat in VASP isn't wholly independent.", "warnings": ["The 4f electrons of Dy are held in the core, as for a trivalent atom, by pslibrary's PAW files with an added f projector that was set by agreement with VASP.", "Nothing tests how far the two crystals would react in time, or whether this interface could be grown. Other faces, endings or oxygen contents can give very different values."], "caution": "Some of these results are doubtful; see the notes after them.", "substrate": {"formula": "KDyS2", "space_group": "R-3m", "lattice_lengths_A": [4.018, 4.018, 21.822], "face": "(10-14)", "cells_in_the_ending": 1, "outer_planes_before_relaxing": "KDyS, S at 0.4 Å, KDyS at 3.1 Å", "on_the_relaxed_bare_face": "each element's outermost atom lies at a depth of 0.0 Å for K, 0.0 Å for S and 0.4 Å for Dy", "hse06_gap_eV": 3.16, "r2scan_rvv10_gap_without_spin_orbit_coupling_eV": 2.63, "spin_orbit_coupling_included": true, "bare_ionisation_energy_eV": 5.37, "bare_electron_affinity_eV": 2.21}, "film": {"formula": "CuAl2", "space_group": "I4/mcm", "lattice_lengths_A": [5.99, 5.99, 4.791], "face": "(211)", "cells_in_the_ending": 1, "outer_planes_before_relaxing": "CuAl, Al₂ at 0.6 Å, CuAl at 1.1 Å, CuAl at 2.4 Å", "on_the_relaxed_bare_face": "each element's outermost atom lies at a depth of 0.0 Å for Cu and 0.3 Å for Al", "note": "The lattice lengths are the unstrained crystal's, and the bare levels the strained film's.", "bare_work_function_eV": 4.28}, "fit": "2 cells of CuAl₂(211) on 2 of KDyS₂(10-14), with [11-3] along [1-210], in 69.3 Å² and 116 atoms; the film is strained by −2.1% and −3.7% in the plane and +3.5% along its normal", "values": {"electron_barrier_eV": 0.54, "hole_barrier_eV": 2.62, "work_of_separation_J_per_m2": 0.89, "shortest_distance_across_A": 2.34, "interface_dipole_eV": 1.53}, "standard_errors": {}, "definitions": {"electron_barrier_eV": "The substrate's conduction edge less the Fermi level.", "hole_barrier_eV": "The Fermi level less the substrate's valence edge.", "work_of_separation_J_per_m2": "The energy to part the interface into two relaxed slabs, with the film still strained.", "shortest_distance_across_A": "The shortest distance between an atom of the substrate and one of the film.", "interface_dipole_eV": "How far joining raises the film's levels against the substrate's, from where a common vacuum level puts them."}, "search": ["the learned potential PET-MAD, with D3's dispersion, relaxed 32 placings, and has a work of separation of 1.03 J/m² for this one", "KDyS₂ ends, before relaxing and in one cell of its face, in KDyS, S at 0.4 Å, KDyS at 3.1 Å", "CuAl₂ ends, before relaxing and in one cell of its face, in CuAl, Al₂ at 0.6 Å, CuAl at 1.1 Å, CuAl at 2.4 Å", "the potential has no spin, and was given Y in place of Dy"], "other_endings": [], "bonding": "shortest distance across 2.34 Å (Al–S, the film's atom first); contacts within 1.17 times their covalent radii and 0.7 Å of both atoms' shortest: Al–S 4.3 per nm² at 2.34–2.51 Å, Cu–S 1.4 per nm² at 2.42 Å, Cu–Dy 4.3 per nm² at 3.00–3.09 Å, Al–Dy 1.4 per nm² at 3.19 Å, Al–K 5.8 per nm² at 3.41–3.65 Å, Cu–K 1.4 per nm² at 3.78 Å", "structure": {"cell_A": [[-8.037, 0.0, 0.0], [-4.018, -8.628, 0.0], [0.0, 0.0, 44.8]], "symbols": "S K Dy S S K Dy S S K Dy S S K Dy S S K Dy S S K Dy S S K Dy S S K Dy S S K Dy S S K Dy S S K Dy S S K Dy S S K Dy S S K Dy S Cu Al Al Al Al Cu Cu Al Al Al Al Cu Cu Al Al Al Al Cu Cu Al Al Al Al Cu Cu Al Al Al Al Cu Cu Al Al Al Al Cu Cu Al Al Al Al Cu Cu Al Al Al Al Cu Cu Al Al Al Al Cu Cu Al Al Al Al Cu", "substrate_atoms": 56, "positions_from_the_learned_potential_A": [[-6.02, -0.17, 6.95], [-8.03, -2.66, 6.96], [-8.04, -7.06, 7.34], [-6.03, -5.15, 7.31], [-8.04, -6.94, 9.98], [-6.03, -0.78, 10.06], [-6.03, -5.03, 10.06], [-8.04, -3.18, 10.23], [-6.03, -5.05, 12.83], [-8.04, -7.49, 13.01], [-8.04, -3.17, 13.01], [-6.03, -1.3, 13.19], [-8.04, -3.17, 15.77], [-6.03, -5.61, 15.95], [-6.03, -1.3, 15.95], [-8.04, -8.06, 16.13], [-6.03, -1.3, 18.7], [-8.04, -3.74, 18.88], [-8.04, -8.06, 18.88], [-6.03, -6.18, 19.06], [-8.04, -8.06, 21.68], [-6.01, -1.86, 21.77], [-6.04, -6.2, 21.8], [-8.02, -4.31, 21.99], [-6.05, -6.17, 24.64], [-8.09, -8.61, 24.98], [-8.06, -4.27, 24.73], [-6.0, -2.47, 24.78], [-2.01, -0.17, 6.95], [-4.01, -2.66, 6.96], [-4.02, -7.06, 7.34], [-10.04, -5.15, 7.31], [-4.02, -6.94, 9.98], [-2.01, -0.78, 10.06], [-10.05, -5.03, 10.06], [-4.02, -3.18, 10.23], [-10.05, -5.05, 12.83], [-4.02, -7.49, 13.01], [-4.02, -3.17, 13.01], [-2.01, -1.3, 13.19], [-4.02, -3.17, 15.77], [-10.05, -5.61, 15.95], [-2.01, -1.3, 15.95], [-4.02, -8.06, 16.13], [-2.01, -1.3, 18.7], [-4.02, -3.74, 18.88], [-4.02, -8.06, 18.88], [-10.05, -6.18, 19.06], [-4.02, -8.06, 21.67], [-2.02, -1.86, 21.73], [-10.04, -6.18, 21.8], [-4.03, -4.33, 21.98], [-10.02, -6.14, 24.57], [-12.02, -8.57, 24.82], [-4.0, -4.34, 24.7], [-2.05, -2.36, 24.69], [-4.21, -1.42, 37.85], [-8.19, -0.84, 37.52], [-6.69, -8.2, 37.36], [-3.71, -3.86, 37.44], [-4.15, -6.84, 36.99], [-2.16, -1.99, 36.77], [-6.17, -6.63, 35.47], [-4.12, -1.67, 35.28], [-6.7, -0.31, 34.99], [-1.55, -0.36, 34.88], [-2.12, -3.42, 34.53], [-4.14, -7.0, 34.31], [-10.17, -7.33, 33.1], [-6.15, -6.63, 32.9], [-2.71, -1.01, 32.56], [-3.55, -5.39, 32.47], [-4.13, -8.41, 32.15], [-2.11, -3.41, 31.87], [-6.12, -8.02, 30.74], [-10.22, -7.27, 30.54], [-4.7, -6.03, 30.13], [-1.75, -1.81, 30.0], [-4.22, -0.32, 29.97], [-4.11, -8.48, 29.59], [-6.0, -0.36, 28.2], [-6.21, -8.44, 28.11], [-2.18, -2.8, 26.96], [-3.41, -6.89, 27.9], [-8.1, -1.52, 27.85], [-3.92, -1.89, 28.3], [-10.24, -5.73, 37.85], [-6.18, -5.15, 37.52], [-8.7, -3.89, 37.36], [-9.73, -8.17, 37.44], [-6.16, -2.52, 36.99], [-8.19, -6.3, 36.77], [-8.18, -2.31, 35.47], [-10.15, -5.98, 35.28], [-4.69, -4.63, 34.99], [-7.58, -4.68, 34.88], [-8.15, -7.73, 34.53], [-6.15, -2.69, 34.31], [-4.14, -3.01, 33.1], [-8.16, -2.31, 32.9], [-8.74, -5.33, 32.56], [-5.56, -1.07, 32.47], [-6.2, -4.07, 32.06], [-8.15, -7.68, 31.98], [-8.19, -3.71, 30.48], [-4.15, -3.12, 30.51], [-6.66, -1.79, 30.21], [-7.51, -6.06, 30.16], [-10.2, -4.83, 29.55], [-6.05, -4.15, 29.35], [-4.05, -4.4, 27.84], [-8.07, -4.25, 27.92], [-8.59, -6.98, 27.96], [-5.84, -2.72, 27.09], [-5.99, -5.87, 27.14], [-9.98, -5.29, 26.83]], "relaxed_positions_A": [[-6.02, -0.17, 6.95], [-8.03, -2.66, 6.96], [-8.04, -7.06, 7.34], [-6.03, -5.15, 7.31], [-8.04, -6.94, 9.98], [-6.03, -0.78, 10.06], [-6.03, -5.03, 10.06], [-8.04, -3.18, 10.23], [-6.03, -5.05, 12.83], [-8.04, -7.49, 13.01], [-8.04, -3.17, 13.01], [-6.03, -1.3, 13.19], [-8.04, -3.17, 15.77], [-6.03, -5.61, 15.95], [-6.03, -1.3, 15.95], [-8.04, -8.06, 16.13], [-6.03, -1.3, 18.7], [-8.04, -3.74, 18.88], [-8.04, -8.06, 18.88], [-6.03, -6.18, 19.06], [-8.04, -8.05, 21.65], [-6.02, -1.85, 21.77], [-6.04, -6.18, 21.81], [-8.04, -4.3, 21.99], [-6.07, -6.13, 24.62], [-8.1, -8.57, 24.96], [-8.09, -4.21, 24.75], [-6.01, -2.44, 24.77], [-2.01, -0.17, 6.95], [-4.01, -2.66, 6.96], [-4.02, -7.06, 7.34], [-10.04, -5.15, 7.31], [-4.02, -6.94, 9.98], [-2.01, -0.78, 10.06], [-10.05, -5.03, 10.06], [-4.02, -3.18, 10.23], [-10.05, -5.05, 12.83], [-4.02, -7.49, 13.01], [-4.02, -3.17, 13.01], [-2.01, -1.3, 13.19], [-4.02, -3.17, 15.77], [-10.05, -5.61, 15.95], [-2.01, -1.3, 15.95], [-4.02, -8.06, 16.13], [-2.01, -1.3, 18.7], [-4.02, -3.74, 18.88], [-4.02, -8.06, 18.88], [-10.05, -6.18, 19.06], [-4.02, -8.05, 21.64], [-2.03, -1.85, 21.72], [-10.04, -6.16, 21.81], [-4.04, -4.32, 21.97], [-10.03, -6.12, 24.55], [-12.06, -8.54, 24.78], [-4.0, -4.3, 24.72], [-2.09, -2.33, 24.67], [-4.16, -1.46, 37.89], [-8.14, -0.88, 37.56], [-6.64, -8.24, 37.4], [-3.65, -3.9, 37.48], [-4.1, -6.87, 37.03], [-2.11, -2.02, 36.81], [-6.12, -6.67, 35.51], [-4.07, -1.7, 35.32], [-6.64, -0.35, 35.03], [-1.5, -0.4, 34.92], [-2.07, -3.45, 34.57], [-4.09, -7.04, 34.35], [-10.11, -7.37, 33.14], [-6.1, -6.66, 32.94], [-2.66, -1.05, 32.6], [-3.5, -5.42, 32.51], [-4.09, -8.44, 32.19], [-2.06, -3.44, 31.88], [-6.09, -8.09, 30.74], [-10.19, -7.29, 30.57], [-4.67, -6.1, 30.17], [-1.75, -1.89, 29.95], [-4.22, -0.36, 29.97], [-4.07, -8.52, 29.61], [-5.99, -0.37, 28.2], [-6.22, -8.45, 28.09], [-2.19, -2.77, 26.97], [-3.42, -6.92, 27.88], [-8.08, -1.49, 27.8], [-3.96, -1.99, 28.34], [-10.19, -5.77, 37.89], [-6.13, -5.19, 37.56], [-8.65, -3.93, 37.4], [-9.68, -8.21, 37.48], [-6.11, -2.56, 37.03], [-8.14, -6.34, 36.81], [-8.13, -2.35, 35.51], [-10.1, -6.02, 35.32], [-4.63, -4.66, 35.03], [-7.53, -4.71, 34.92], [-8.1, -7.77, 34.57], [-6.1, -2.73, 34.35], [-4.09, -3.05, 33.14], [-8.11, -2.35, 32.94], [-8.69, -5.36, 32.6], [-5.51, -1.11, 32.51], [-6.14, -4.12, 32.1], [-8.1, -7.72, 32.0], [-8.14, -3.75, 30.51], [-4.14, -3.18, 30.57], [-6.61, -1.82, 30.21], [-7.49, -6.12, 30.16], [-10.22, -4.84, 29.52], [-6.02, -4.21, 29.38], [-4.07, -4.44, 27.79], [-8.07, -4.23, 27.93], [-8.65, -6.97, 27.97], [-5.87, -2.76, 27.08], [-6.02, -5.88, 27.12], [-9.99, -5.27, 26.82]], "largest_force_eV_per_A": 0.044}, "notes_on_the_results": {"warnings": ["The joined cell has rearranged, moving an atom of Cu in CuAl₂ by 2.0 Å, and another search could end elsewhere."]}, "run_times": ["structure search with the learned potential PET-MAD and D3 (116 atoms): 134 s on 16 vCPUs (Intel Xeon).", "r²SCAN+rVV10 potentials and edges of a bulk crystal in our DFT code (4 atoms): 7 s on 16 vCPUs (AMD EPYC).", "HSE06 band edges of a bulk crystal in our DFT code (4 atoms): 57 s on 16 vCPUs (AMD EPYC).", "r²SCAN+rVV10 relaxation of a slab in our DFT code, 3 runs (56 to 116 atoms): 40 to 167 s each on 16 vCPUs (AMD EPYC).", "r²SCAN+rVV10 single point of a slab in our DFT code, 3 runs (56 to 116 atoms): 59 to 255 s each on 16 vCPUs (AMD EPYC)."]}